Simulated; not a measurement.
{"material": "R-3m LiRhO₂(0001) on P6₃22 BaAl₂O₄(0001)", "family": "junctions of semiconductors and insulators", "design": {"substrate": "BaAl2O4", "film": "LiRhO2", "fit": 1}, "method": "One abrupt interface between two stoichiometric slabs in vacuum, at 0 K, with the film strained to the substrate. Indices are on the axes of each space group's standard setting. Each crystal was relaxed beforehand in r²SCAN+rVV10 in VASP. The learned potential PET-MAD ranked its faces and endings, and with D3 chose the arrangement, and but for magnetic metals and some other magnets set the film's thinning and inner displacements and each slab's far face, which DFT holds as they are. r²SCAN+rVV10 in our DFT code (PAW, 480 eV, dipole correction) relaxed up to 6 Å on each side of the interface, and the same atoms of each slab alone, for up to three pairs of endings. The values are those of the pair with the highest work of separation less the cost of its two cuts, which is the potential's less what the bare slabs gain in DFT. Band edges are those of the unstrained bulk crystals in HSE06, plus any spin–orbit shift from r²SCAN in VASP, lined up by the atoms' potentials in each slab's middle, and followed to the interface along any field there.", "check_against_measurements": {"summary": "The valence offsets were compared with published measurements on 103 pairs, whatever face was measured, and the conduction offsets on 40, many of them derived from measured gaps. They were 0.91 and 0.93 eV off (root mean square). Half of the valence offsets were within 0.38 eV, but 19 missed by over 1 eV, and the worst by 3.9 eV. Sorted afterwards, those with a face that is said to be made neutral by a partly filled plane, or with a warning of a field, did no better than predicting no change, and those with a gap of over 6 eV were about 1.2 eV off. The work and the dipole are unchecked. About a fifth of the library was added after this comparison: most of its magnets, ordered alloys and semimetals, every crystal of over 24 atoms, and those with Pr, Nd or a noble gas.", "properties": {"valence offset": {"bar": "missed, with a mean error in a change of 0.92 eV, against a bar of 0.35 and 1.76 for predicting no change", "least_change_taken_as_resolved": "0.95 eV"}, "conduction offset": {"bar": "missed, with a mean error in a change of 0.70 eV, against a bar of 0.35 and 1.42 for predicting no change", "least_change_taken_as_resolved": "0.95 eV"}}}, "known_limit": "Our DFT code often warns that a k-mesh, which is shifted off Γ, lacks the crystal's symmetry. For 107 bulk crystals with that warning, the HSE06 gaps were within 0.1 eV of VASP's. Its effect on the slabs is untested.", "warnings": ["Nothing tests how far the two crystals would react in time, or whether this interface could be grown. Other faces, endings or oxygen contents can give very different values."], "caution": "Some of these results are doubtful; see the notes after them.", "substrate": {"formula": "BaAl2O4", "space_group": "P6_322", "lattice_lengths_A": [5.183, 5.183, 8.867], "face": "(0001)", "cells_in_the_ending": 1, "outer_planes_before_relaxing": "Al, O₃ at 0.5 Å, Al at 1.0 Å, BaO at 2.7 Å", "on_the_relaxed_bare_face": "each element's outermost atom lies at a depth of 0.0 Å for Al, 0.2 Å for O and 2.4 Å for Ba", "hse06_gap_eV": 5.63, "r2scan_rvv10_gap_without_spin_orbit_coupling_eV": 4.43, "spin_orbit_coupling_included": true, "bare_ionisation_energy_eV": 7.17, "bare_electron_affinity_eV": 1.54}, "film": {"formula": "LiRhO2", "space_group": "R-3m", "lattice_lengths_A": [3.034, 3.034, 13.973], "face": "(0001)", "cells_in_the_ending": 2, "outer_planes_before_relaxing": "Li, O₂ at 1.2 Å, Rh₂ at 2.3 Å", "on_the_relaxed_bare_face": "each element's outermost atom lies at a depth of 0.0 Å for Li, 0.8 Å for O and 2.0 Å for Rh", "note": "The lattice lengths are the unstrained crystal's, and the bare levels the strained film's.", "hse06_gap_eV": 3.38, "r2scan_rvv10_gap_without_spin_orbit_coupling_eV": 1.85, "spin_orbit_coupling_included": true, "bare_ionisation_energy_eV": 3.66, "bare_electron_affinity_eV": 0.27}, "fit": "6 cells of LiRhO₂(0001) on 2 of BaAl₂O₄(0001), with [10-10] along [11-20], in 46.5 Å² and 166 atoms; the film is strained by −1.4% and −1.4% in the plane and +1.4% along its normal", "values": {"valence_offset_eV": 2.85, "conduction_offset_eV": 0.6, "work_of_separation_J_per_m2": 2.31, "shortest_distance_across_A": 1.8, "interface_dipole_eV": -0.66, "alignment": "staggered (type II), with the lower conduction edge in BaAl₂O₄ and the higher valence edge in LiRhO₂"}, "standard_errors": {}, "definitions": {"valence_offset_eV": "The film's valence edge less the substrate's.", "conduction_offset_eV": "The film's conduction edge less the substrate's.", "work_of_separation_J_per_m2": "The energy to part the interface into two relaxed slabs, with the film still strained.", "shortest_distance_across_A": "The shortest distance between an atom of the substrate and one of the film.", "interface_dipole_eV": "How far joining raises the film's levels against the substrate's, from where a common vacuum level puts them."}, "search": ["the learned potential PET-MAD, with D3's dispersion, relaxed 32 placings of 2 pairs of endings, and has a work of separation of 2.41 J/m² for this one", "BaAl₂O₄ ends, before relaxing and in one cell of its face, in Al, O₃ at 0.5 Å, Al at 1.0 Å, BaO at 2.7 Å", "LiRhO₂(0001) is made neutral by a partly filled outer plane, and ends, before relaxing and in 2 cells of its face, in Li, O₂ at 1.2 Å, Rh₂ at 2.3 Å"], "other_endings": ["in the same DFT with BaAl₂O₄ ending in BaO, Al at 1.7 Å, O₃ at 2.2 Å, Al at 2.7 Å, which ranks 0.88 J/m² behind: valence offset +1.79 eV, conduction offset −0.46 eV, dipole −0.69 eV and work of separation 1.43 J/m², with a bare ionisation energy of 6.13 eV for BaAl₂O₄ and Li–O nearest across (its joined cell's furthest atom, of Li, moved 2.99 Å; less sure, for a rearranged joined cell and a rearranged bare slab)"], "bonding": "shortest distance across 1.80 Å (O–Al, the film's atom first); contacts within 1.17 times their covalent radii and 0.7 Å of both atoms' shortest: O–Al 4.3 per nm² at 1.80–1.81 Å, Li–O 15.0 per nm² at 1.84–2.10 Å, Li–Al 4.3 per nm² at 2.50 Å", "structure": {"cell_A": [[5.183, 0.0, 0.0], [0.0, 8.978, 0.0], [0.0, 0.0, 53.76]], "symbols": "Ba O Al O O O Al Ba O Al O O O Al Ba O Al O O O Al Ba O Al O O O Al Ba O Al O O O Al Ba O Al O O O Al Ba O Al O O O Al Ba O Al O O O Al Ba O Al O O O Al Ba O Al O O O Al Li O O Rh Rh O O Li Li O O Rh Rh O O Li Li O O Rh Rh O O Li Li O O Rh Rh O O Li Li O O Rh Rh O O Li Li O O Rh Rh O O Li Li O O Rh Rh O O Li Li O O Rh Rh O O Li Li O O Rh Rh O O Li Li O O Rh Rh O O Li Li O O Rh Rh O O Li Li O O Rh Rh O O Li", "substrate_atoms": 70, "positions_from_the_learned_potential_A": [[5.18, 8.98, 7.31], [2.6, 1.5, 7.05], [2.59, 1.5, 8.78], [3.5, 2.91, 9.36], [0.91, 1.58, 9.35], [0.77, 4.5, 9.36], [5.18, 2.99, 9.84], [5.18, 0.0, 11.58], [0.0, 2.99, 11.58], [-0.0, 2.99, 13.32], [4.41, 4.49, 13.8], [4.27, 1.58, 13.8], [1.68, 2.91, 13.8], [2.59, 1.5, 14.27], [0.0, 0.0, 16.01], [2.59, 1.5, 16.01], [2.59, 1.5, 17.75], [3.5, 2.91, 18.23], [0.91, 1.58, 18.23], [0.77, 4.49, 18.23], [-0.0, 2.99, 18.71], [0.0, 0.0, 20.45], [-0.0, 2.99, 20.45], [-0.0, 2.99, 22.19], [4.41, 4.49, 22.66], [4.27, 1.58, 22.66], [1.68, 2.91, 22.66], [2.59, 1.5, 23.14], [5.17, 8.97, 24.76], [2.6, 1.46, 24.89], [2.56, 1.5, 26.63], [3.54, 2.87, 27.15], [0.86, 1.58, 27.08], [0.83, 4.47, 27.05], [0.05, 3.05, 27.66], [2.59, 4.49, 7.31], [0.01, 5.98, 7.05], [5.18, 5.99, 8.78], [0.9, 7.4, 9.36], [3.51, 6.07, 9.35], [3.36, 0.01, 9.36], [2.59, 7.48, 9.84], [2.59, 4.49, 11.58], [2.59, 7.48, 11.58], [2.59, 7.48, 13.32], [1.82, 0.0, 13.8], [1.68, 6.07, 13.8], [4.27, 7.4, 13.8], [-0.0, 5.99, 14.27], [2.59, 4.49, 16.01], [-0.0, 5.99, 16.01], [-0.0, 5.99, 17.75], [0.91, 7.4, 18.23], [3.5, 6.07, 18.23], [3.36, 0.0, 18.23], [2.59, 7.48, 18.71], [2.59, 4.49, 20.45], [2.59, 7.48, 20.45], [2.59, 7.48, 22.19], [1.82, 0.0, 22.66], [1.68, 6.07, 22.66], [4.27, 7.4, 22.66], [0.0, 5.98, 23.15], [2.6, 4.54, 24.77], [0.0, 5.99, 24.9], [0.03, 6.0, 26.68], [1.01, 7.43, 27.03], [3.51, 6.09, 27.09], [3.39, 0.04, 27.23], [2.63, 7.48, 27.72], [5.07, 8.94, 46.71], [4.2, 1.46, 45.92], [1.54, 8.94, 45.85], [3.29, 8.94, 44.81], [0.71, 1.46, 44.75], [2.46, 1.46, 43.69], [4.99, 8.94, 43.65], [4.16, 1.46, 42.44], [1.56, 8.95, 42.42], [3.29, 8.94, 41.19], [0.7, 1.46, 41.19], [2.43, 1.46, 40.09], [5.02, 8.94, 40.09], [1.56, 8.94, 38.98], [4.16, 1.46, 38.98], [3.29, 8.94, 37.73], [0.7, 1.46, 37.73], [2.43, 1.46, 36.47], [5.02, 8.94, 36.47], [1.56, 8.94, 35.37], [4.16, 1.46, 35.37], [0.7, 1.46, 34.26], [3.29, 8.94, 34.26], [2.43, 1.47, 33.02], [5.02, 8.93, 33.01], [1.54, 8.96, 31.81], [4.14, 1.44, 31.81], [0.7, 1.46, 30.71], [3.28, 8.93, 30.73], [4.99, 0.0, 29.63], [2.4, 1.46, 29.68], [3.87, 1.26, 28.72], [5.07, 2.96, 46.71], [4.2, 4.45, 45.92], [1.54, 2.96, 45.85], [3.29, 2.96, 44.81], [0.71, 4.46, 44.75], [2.46, 4.45, 43.69], [4.99, 2.96, 43.65], [4.16, 4.45, 42.44], [1.56, 2.96, 42.42], [3.29, 2.96, 41.19], [0.7, 4.45, 41.19], [2.43, 4.45, 40.09], [5.02, 2.96, 40.09], [1.56, 2.96, 38.98], [4.16, 4.45, 38.98], [3.29, 2.96, 37.73], [0.7, 4.45, 37.73], [2.43, 4.45, 36.47], [5.02, 2.96, 36.47], [1.56, 2.96, 35.37], [4.16, 4.45, 35.37], [0.7, 4.45, 34.26], [3.29, 2.96, 34.26], [2.42, 4.46, 32.99], [5.01, 2.98, 33.01], [1.6, 2.96, 31.8], [4.15, 4.48, 31.78], [0.7, 4.46, 30.65], [3.28, 2.97, 30.69], [5.03, 2.92, 29.46], [2.43, 4.45, 29.65], [2.64, 4.5, 27.87], [5.07, 5.95, 46.71], [4.2, 7.45, 45.92], [1.54, 5.95, 45.85], [3.29, 5.95, 44.81], [0.71, 7.45, 44.75], [2.46, 7.45, 43.69], [4.99, 5.95, 43.65], [4.16, 7.45, 42.44], [1.56, 5.95, 42.42], [3.29, 5.95, 41.19], [0.7, 7.45, 41.19], [2.43, 7.45, 40.09], [5.02, 5.95, 40.09], [1.56, 5.95, 38.98], [4.16, 7.45, 38.98], [3.29, 5.95, 37.73], [0.7, 7.45, 37.73], [2.43, 7.45, 36.47], [5.02, 5.95, 36.47], [1.56, 5.95, 35.37], [4.16, 7.45, 35.37], [0.7, 7.45, 34.26], [3.29, 5.95, 34.26], [2.41, 7.43, 33.01], [5.01, 5.95, 32.99], [1.53, 5.94, 31.76], [4.2, 7.44, 31.79], [0.69, 7.44, 30.64], [3.31, 5.95, 30.65], [5.02, 5.95, 29.61], [2.45, 7.46, 29.51], [0.2, 8.87, 27.84]], "relaxed_positions_A": [[5.18, 8.98, 7.31], [2.6, 1.5, 7.05], [2.59, 1.5, 8.78], [3.5, 2.91, 9.36], [0.91, 1.58, 9.35], [0.77, 4.5, 9.36], [5.18, 2.99, 9.84], [5.18, 0.0, 11.58], [0.0, 2.99, 11.58], [0.0, 2.99, 13.32], [4.41, 4.49, 13.8], [4.27, 1.58, 13.8], [1.68, 2.91, 13.8], [2.59, 1.5, 14.27], [0.0, 0.0, 16.01], [2.59, 1.5, 16.01], [2.59, 1.5, 17.75], [3.5, 2.91, 18.23], [0.91, 1.58, 18.23], [0.77, 4.49, 18.23], [0.0, 2.99, 18.71], [0.0, 0.0, 20.45], [0.0, 2.99, 20.45], [0.0, 2.99, 22.19], [4.41, 4.49, 22.66], [4.27, 1.58, 22.66], [1.68, 2.91, 22.66], [2.59, 1.5, 23.16], [5.17, 8.97, 24.81], [2.59, 1.45, 24.9], [2.55, 1.51, 26.64], [3.54, 2.9, 27.11], [0.85, 1.59, 27.06], [0.83, 4.47, 27.04], [0.04, 3.05, 27.66], [2.59, 4.49, 7.31], [0.01, 5.98, 7.05], [5.18, 5.99, 8.78], [0.9, 7.4, 9.36], [3.51, 6.07, 9.35], [3.36, 0.01, 9.36], [2.59, 7.48, 9.84], [2.59, 4.49, 11.58], [2.59, 7.48, 11.58], [2.59, 7.48, 13.32], [1.82, 0.0, 13.8], [1.68, 6.07, 13.8], [4.27, 7.4, 13.8], [0.0, 5.99, 14.27], [2.59, 4.49, 16.01], [0.0, 5.99, 16.01], [0.0, 5.99, 17.75], [0.91, 7.4, 18.23], [3.5, 6.07, 18.23], [3.36, 0.0, 18.23], [2.59, 7.48, 18.71], [2.59, 4.49, 20.45], [2.59, 7.48, 20.45], [2.59, 7.48, 22.19], [1.82, 0.0, 22.66], [1.68, 6.07, 22.66], [4.27, 7.4, 22.66], [0.0, 5.98, 23.17], [2.61, 4.54, 24.82], [-0.0, 5.99, 24.91], [0.03, 6.01, 26.7], [1.01, 7.44, 27.02], [3.5, 6.1, 27.07], [3.39, 0.04, 27.22], [2.63, 7.48, 27.72], [5.07, 8.94, 46.75], [4.2, 1.46, 45.97], [1.54, 8.94, 45.9], [3.29, 8.94, 44.85], [0.71, 1.46, 44.79], [2.46, 1.46, 43.73], [4.99, 8.94, 43.69], [4.17, 1.46, 42.48], [1.56, 8.94, 42.46], [3.29, 8.94, 41.24], [0.7, 1.46, 41.24], [2.43, 1.46, 40.13], [5.02, 8.94, 40.13], [1.57, 8.94, 39.02], [4.16, 1.46, 39.02], [3.29, 8.94, 37.77], [0.7, 1.46, 37.77], [2.43, 1.46, 36.51], [5.02, 8.94, 36.51], [1.57, 8.94, 35.41], [4.16, 1.46, 35.41], [0.7, 1.46, 34.3], [3.29, 8.94, 34.3], [2.43, 1.47, 33.06], [5.03, 8.93, 33.05], [1.54, 8.95, 31.81], [4.14, 1.44, 31.82], [0.7, 1.46, 30.72], [3.28, 8.93, 30.73], [5.0, -0.01, 29.65], [2.4, 1.45, 29.68], [3.89, 1.25, 28.74], [5.07, 2.95, 46.75], [4.2, 4.45, 45.97], [1.54, 2.95, 45.9], [3.29, 2.95, 44.85], [0.71, 4.45, 44.79], [2.46, 4.45, 43.73], [4.99, 2.95, 43.69], [4.17, 4.45, 42.48], [1.56, 2.96, 42.46], [3.29, 2.95, 41.24], [0.7, 4.45, 41.24], [2.43, 4.45, 40.13], [5.02, 2.95, 40.13], [1.57, 2.95, 39.02], [4.16, 4.45, 39.02], [3.29, 2.95, 37.77], [0.7, 4.45, 37.77], [2.43, 4.45, 36.51], [5.02, 2.95, 36.51], [1.57, 2.95, 35.41], [4.16, 4.45, 35.41], [0.7, 4.45, 34.3], [3.29, 2.95, 34.3], [2.43, 4.46, 33.04], [5.01, 2.97, 33.05], [1.6, 2.96, 31.8], [4.16, 4.47, 31.78], [0.71, 4.46, 30.66], [3.29, 2.96, 30.7], [5.03, 2.92, 29.45], [2.44, 4.44, 29.66], [2.63, 4.51, 27.87], [5.07, 5.95, 46.75], [4.2, 7.44, 45.97], [1.54, 5.95, 45.9], [3.29, 5.95, 44.85], [0.71, 7.44, 44.79], [2.46, 7.44, 43.73], [4.99, 5.95, 43.69], [4.17, 7.44, 42.48], [1.56, 5.95, 42.46], [3.29, 5.95, 41.24], [0.7, 7.44, 41.24], [2.43, 7.44, 40.13], [5.02, 5.95, 40.13], [1.57, 5.95, 39.02], [4.16, 7.44, 39.02], [3.29, 5.95, 37.77], [0.7, 7.44, 37.77], [2.43, 7.44, 36.51], [5.02, 5.95, 36.51], [1.57, 5.95, 35.41], [4.16, 7.44, 35.41], [0.7, 7.44, 34.3], [3.29, 5.95, 34.3], [2.42, 7.43, 33.05], [5.02, 5.94, 33.03], [1.55, 5.93, 31.76], [4.2, 7.43, 31.78], [0.7, 7.43, 30.66], [3.32, 5.94, 30.66], [5.04, 5.94, 29.61], [2.46, 7.45, 29.51], [0.2, 8.87, 27.85]], "largest_force_eV_per_A": 0.014}, "notes_on_the_results": {"warnings": ["LiRhO₂'s bare levels, and so the dipole, are those of its partly filled plane, and may be far from a real surface's. So may the line-up, where the crystals hardly bond.", "The joined cell has rearranged, moving an atom of Li in LiRhO₂ by 1.9 Å, and another search could end elsewhere.", "The crystals have begun to react or mix, and the values include that. These atoms have lost at least half of their shortest bonds to their own crystal, and are bonded to the other: 2 Li of LiRhO₂ (from O to O).", "Alone, the slab of LiRhO₂ has rearranged, moving an atom of Li by 3.0 Å. Its bare levels are that slab's, and the work is measured against it."]}, "run_times": ["structure search with the learned potential PET-MAD and D3 (166 atoms): 422 s on 16 vCPUs (AMD EPYC).", "r²SCAN+rVV10 potentials and edges of a bulk crystal in our DFT code, 2 runs (4 to 14 atoms): 6 to 7 s each on 16 vCPUs (AMD EPYC).", "HSE06 band edges of a bulk crystal in our DFT code, 2 runs (4 to 14 atoms): 5 to 11 s each on 16 vCPUs (AMD EPYC).", "r²SCAN+rVV10 relaxation of a slab in our DFT code, 5 runs (70 to 166 atoms): 56 to 580 s each on 16 vCPUs (Intel Xeon).", "r²SCAN+rVV10 single point of a slab in our DFT code, 5 runs (70 to 166 atoms): 31 to 462 s each on 16 vCPUs (AMD EPYC, Intel Xeon)."]}